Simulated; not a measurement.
{"material": "amorphous Sr₄₈Si₄₃Y₉ oxynitride with 20% N", "family": "silicate, aluminate and oxynitride glasses", "design": {"Al": 0, "Mg": 0, "Sr": 48, "La": 0, "Y": 9, "Sc": 0, "Ta": 0, "Ti": 0, "nitrogen": 20}, "nominal_atomic_percent": {"Sr": 20.5, "Si": 18.37, "Y": 3.85, "O": 45.83, "N": 11.46}, "method": "One small cell of this glass, which a learned potential quenched from the melt. r²SCAN in the DFT code relaxed the atoms without spin, in a cell whose volume the potential had set, and HSE06 was run on the result. A gap lies between a cell's highest filled and lowest empty levels at Γ, so tail and defect states count. The formation energy is from the elements' crystals and O₂ and N₂ molecules, with no correction. The quench is many orders of magnitude faster than any real melt's, and the glass has no hydrogen or pores, so a deposited film may be denser or lighter. This composition may crystallise, unmix or lose nitrogen when it is really melted.", "check_against_measurements": "None of these values has been checked against measurements.", "atoms_in_the_cell": {"N": 9, "O": 35, "Si": 14, "Sr": 16, "Y": 3}, "shows_crystalline_order": false, "formation_energy_ev_per_atom": -2.814, "r2scan_gap_ev": 2.781, "hse06_gap_ev": 3.664, "relaxation": {"converged": true, "steps": 7, "energy_change_ev": -0.107, "largest_force_left_ev_per_angstrom": 0.033}, "structure_from_the_learned_potential": {"cubic_cell_side_angstrom": 10.539, "positions_angstrom": {"N": [[5.619, 2.182, 1.804], [1.459, 10.243, 0.109], [3.387, 7.721, 6.431], [5.628, 8.827, 7.746], [4.365, 6.52, 8.889], [6.416, 4.819, 1.158], [8.385, 9.1, 7.79], [9.042, 10.082, 0.063], [4.269, 1.443, 5.891]], "O": [[9.846, 9.31, 5.414], [8.706, 4.029, 9.596], [1.484, 1.486, 6.457], [5.769, 4.514, 3.535], [1.999, 7.667, 3.977], [9.994, 0.621, 8.182], [8.711, 2.653, 3.25], [0.433, 3.836, 8.255], [3.65, 4.195, 1.669], [6.59, 7.104, 2.709], [2.122, 2.389, 4.246], [7.21, 7.438, 9.619], [0.157, 0.412, 2.309], [6.051, 10.487, 3.213], [8.345, 5.316, 3.406], [0.218, 2.718, 0.134], [4.22, 1.902, 8.612], [0.352, 4.353, 3.296], [0.979, 6.379, 6.194], [7.395, 8.708, 5.211], [3.572, 0.353, 2.277], [0.445, 5.357, 10.463], [7.46, 0.939, 8.988], [2.791, 8.01, 0.88], [1.153, 7.94, 9.166], [3.38, 9.181, 8.965], [10.495, 8.516, 1.682], [5.538, 10.173, 0.637], [8.07, 0.714, 5.828], [2.918, 5.452, 4.788], [3.287, 3.816, 7.013], [7.241, 6.542, 7.181], [2.36, 10.292, 4.759], [9.532, 3.957, 5.414], [5.918, 3.348, 7.004]], "Si": [[2.165, 8.812, 10.108], [2.34, 6.882, 5.362], [8.761, 10.429, 8.956], [4.188, 7.901, 7.973], [7.061, 7.936, 8.058], [10.497, 10.032, 0.915], [5.159, 0.558, 1.964], [9.374, 4.04, 3.756], [6.843, 5.512, 2.653], [2.678, 1.262, 5.316], [10.337, 4.019, 9.785], [5.212, 3.81, 1.893], [8.378, 9.661, 6.094], [4.422, 2.617, 7.138]], "Sr": [[1.112, 9.331, 6.997], [1.897, 5.868, 2.157], [6.438, 2.125, 4.428], [4.987, 9.473, 5.243], [8.202, 2.193, 0.811], [9.561, 7.351, 10.239], [5.238, 7.548, 0.572], [8.621, 2.633, 7.447], [9.092, 6.684, 5.616], [2.003, 2.293, 1.844], [10.255, 1.098, 4.568], [7.972, 9.059, 2.816], [1.59, 1.666, 8.86], [5.084, 5.477, 5.941], [2.09, 5.712, 8.561], [6.404, 4.99, 9.157]], "Y": [[5.398, 0.15, 9.086], [1.427, 4.001, 5.646], [1.997, 9.405, 2.685]]}}, "structure_relaxed_by_dft": {"cubic_cell_side_angstrom": 10.539, "positions_angstrom": {"N": [[5.612, 2.196, 1.843], [1.47, 10.233, 0.165], [3.345, 7.716, 6.456], [5.628, 8.845, 7.748], [4.425, 6.48, 8.819], [6.403, 4.84, 1.152], [8.379, 9.111, 7.789], [9.037, 10.088, 0.065], [4.284, 1.421, 5.881]], "O": [[9.854, 9.338, 5.437], [8.728, 4.023, 9.586], [1.504, 1.436, 6.48], [5.776, 4.507, 3.541], [2.0, 7.667, 3.959], [9.99, 0.641, 8.197], [8.705, 2.666, 3.224], [0.456, 3.819, 8.241], [3.652, 4.224, 1.673], [6.588, 7.096, 2.713], [2.125, 2.391, 4.28], [7.211, 7.437, 9.615], [0.111, 0.391, 2.312], [6.04, 10.514, 3.251], [8.348, 5.313, 3.412], [0.242, 2.739, 0.141], [4.231, 1.908, 8.607], [0.348, 4.358, 3.308], [0.951, 6.384, 6.154], [7.405, 8.716, 5.207], [3.572, 0.346, 2.268], [0.455, 5.368, 10.431], [7.459, 0.947, 8.976], [2.785, 7.976, 0.868], [1.151, 7.949, 9.158], [3.396, 9.168, 8.989], [10.472, 8.489, 1.667], [5.57, 10.16, 0.682], [8.07, 0.723, 5.818], [2.917, 5.457, 4.801], [3.291, 3.801, 6.989], [7.251, 6.557, 7.166], [2.366, 10.296, 4.737], [9.526, 3.914, 5.414], [5.924, 3.342, 7.0]], "Si": [[2.163, 8.81, 10.112], [2.326, 6.885, 5.351], [8.761, 10.437, 8.96], [4.198, 7.898, 7.978], [7.062, 7.943, 8.058], [10.484, 10.008, 0.92], [5.158, 0.564, 1.984], [9.376, 4.025, 3.767], [6.836, 5.506, 2.654], [2.684, 1.245, 5.331], [10.358, 4.02, 9.767], [5.207, 3.826, 1.904], [8.377, 9.677, 6.09], [4.433, 2.606, 7.125]], "Sr": [[1.13, 9.345, 6.997], [1.851, 5.886, 2.129], [6.432, 2.137, 4.449], [4.977, 9.483, 5.269], [8.215, 2.215, 0.8], [9.556, 7.33, 10.212], [5.22, 7.492, 0.548], [8.618, 2.631, 7.442], [9.076, 6.718, 5.584], [2.005, 2.297, 1.874], [10.263, 1.087, 4.563], [7.921, 9.086, 2.763], [1.589, 1.653, 8.888], [5.052, 5.476, 5.989], [2.11, 5.724, 8.541], [6.43, 4.997, 9.148]], "Y": [[5.397, 0.155, 9.125], [1.425, 4.012, 5.651], [1.999, 9.41, 2.658]]}}, "run_times": ["a learned potential's quench at 7 K/ps in LAMMPS, 4 melts to a run, 4 runs (396 to 400 atoms): 2,605 to 2,645 s each on 4 vCPUs (AMD EPYC).", "a learned potential's quench of 6 small cells in LAMMPS (80 atoms): 163 s on 4 vCPUs (AMD EPYC).", "r²SCAN relaxation, 6 runs (77 to 80 atoms): 28 to 72 s each on 16 vCPUs (AMD EPYC, Intel Xeon).", "r²SCAN single point, 6 runs (77 to 80 atoms): 7 to 14 s each on 16 vCPUs (AMD EPYC, Intel Xeon).", "HSE06 single point, 6 runs (77 to 80 atoms): 18 to 27 s each on 16 vCPUs (Intel Xeon)."]}